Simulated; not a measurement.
{"reaction": "MoOF4 + SiH(OSiH3)3 → Mo(Si(OSiH3)3)(OH)F4", "site": "SiH(OSiH3)3 stands for a hydride. The surface is silica.", "what": "Addition across Mo=O. It breaks H–Si, and makes Mo–Si and H–O.", "about": "In area-selective deposition, unwanted growth often starts at a few sites or flaws of the surface that should stay bare. This is one first reaction at such a site, of a precursor, a fragment of one, an inhibitor, a co-reactant or a by-product. The second reactant is a small molecule that stands for one site of a surface, and its other groups only cap the bonds that would go on into the solid. It's free in the gas, so it lacks the solid's stiffness, crowding and neighbouring sites, and a cap that bends round and binds can set a value or a trend. Each molecule is taken as a monomer, though some dimerise, as many of Al's do. The entropies and rates are those of two free molecules, so they don't give a chance of sticking to a surface. The reaction was listed by rule, so the same pair may react faster in another way, and its molecules may never have been made. A complex may be held by a cap, and needn't be the lowest. Formulas show which atoms were joined at the start, and no multiple bonds.", "method": {"program": "PySCF 2.15.1, in Gaussian basis sets with density fitting. Elements beyond Kr have scalar-relativistic core potentials, and lighter ones no relativity.", "search": "The learned potential OrbMol-v2 searched each molecule's shapes, conformers and spins. It sought the path from random guesses with the bonds half made, and by drawing the free molecules together, and followed each saddle down on both sides. Isomers of one complex are taken to interconvert freely.", "structures": "The lowest few forms of each molecule and the lowest path's saddles were relaxed in ωB97X-D3(BJ), in def2-TZVP with def2-SVP on C and H. So were that path's intermediates, and the reactants' complex and the deepest one where the potential binds them by over 34 kJ/mol, in one whole spin. That functional also gave the harmonic vibrations (by finite differences), the dipoles, the Mayer bond orders and the Hirshfeld charges, whose free atoms are spherical, spin-restricted Hartree–Fock ones.", "energies": "Single points on those structures in def2-TZVPD, with no counterpoise correction. ωB97M-V is the main method, and each molecule has the spin that is lowest in it. Open shells are unrestricted, and so is a singlet saddle, pair's complex or molecule with a partly filled d shell, where ωB97X-D3(BJ) finds that lower. Those states were tested for stability only in that functional, from which the others start. The d⁰ molecules of Cr, Ru and Os were tested too, unless a doubt says otherwise, but are taken as open shells only where all four functionals prefer that by 8 kJ/mol or more, since exact exchange favours it. Other singlet molecules are restricted and untested. r²SCAN has no exact exchange, and usually puts barriers too low. Spin–orbit coupling is left out, but for the levels of free O, OH and halogen atoms, which are from separate first-order PBE0 runs in our DFT code.", "thermal_terms": "Ideal gases at 1 bar, of rigid rotors with unscaled harmonic vibrations, each in one conformer. The entropy of modes under about 100 cm⁻¹ is damped by Grimme's formula. All the methods share these terms.", "rates": "Transition-state theory from the free reactants over each saddle, with Eckart's tunnelling. That is in series with their meeting, as hard spheres 5 Å across, and with the products' parting, by detailed balance with such a meeting (or for a single product, with its falling apart at kT/h). They're forward rates, in the limit of high pressure, with any complex in a steady state. An error of 10 kJ/mol changes one eightfold at 300 °C. The shared entropies' error can be tenfold too, and isn't in the spread."}, "known_errors": ["Against measurements on small molecules, ωB97M-V missed three of our five marks. Its reaction enthalpies are off by 7 kJ/mol on average (8%) in 27 cases with no transition metal, which passed, and by 20 (24%) in 14 with one, which missed. Its 16 rates of abstraction are off threefold on average, which passed. Its 12 other rates are off twentyfold, and their changes between like cases by 106%, which missed. The worst are its only two of transition metals: Ti(NMe2)4 with NH3 is ten million times too slow, for no known reason, and Fe(CO)4 with H2, which changes spin, 20,000 times too fast. Its 20 activation energies are off by 7 kJ/mol (42%), which missed. In that order CCSD(T), which lacks that Ti case, is off by 6%, 16%, elevenfold, eightfold and 21%. Four more cases have no calculated rate. Nearly all the rates are of silanes and germanes, and none is of Mo, W, Ru, Rh or Ir, nor of an exchange between centres, a silylation, an addition to an oxo or a transfer of O.", "In 47 random cases with a rate, most of them small, a separate search from other random starts gave one over ten times higher in 1 (2%), by 300,000 times, and over ten times lower in 2.", "DFT refines only the potential's lowest saddle for a stage, unless that fails. ", "No site's model was checked against a measurement on a surface. So a small difference between two sites may be chance."], "molecules": {"MoOF4": {"spin": "singlet", "charges_e": ["Mo +1.13"], "dipole_D": 0.24, "symmetry_number": 4}, "SiH(OSiH3)3": {"spin": "singlet", "reacting_bonds": ["H–Si 1.47 Å, order 0.97"], "dipole_D": 0.9, "symmetry_number": 3}, "Mo(Si(OSiH3)3)(OH)F4": {"spin": "singlet", "reacting_bonds": ["Mo–Si 2.52 Å, order 0.78", "H–O 0.97 Å, order 0.93"], "charges_e": ["Mo +0.91"], "dipole_D": 2.71, "symmetry_number": 1}}, "the_parted_bond_in_the_product": "H–Si 2.93 Å, order 0.00", "reaction_enthalpy_at_298_K_kJ_mol": {"ωB97M-V": 77.8, "PW6B95-D3(BJ)": 74.7, "PBE0-D3(BJ)": 84.2, "r²SCAN-D4": 97.4, "range": "22.7 kJ/mol, 27% of their mean size", "signs": "agree"}, "of_which_zero_point_kJ_mol": 9.1, "reaction_entropy_at_298_K_J_mol_K": -174.5, "ωB97M-V_reaction_free_energy_at_1_bar_kJ_mol": {"100 °C": 143.1, "200 °C": 160.3, "300 °C": 177.2, "400 °C": 193.8}, "paths": [{"whole_spin": "singlet", "tries": 300, "path": "The lowest found. A lower one may exist.", "another_search": "Those tries were in two searches, of which the other found no path.", "stages": [{"saddle_between": "the reactants' complex and the product, by descents on the potential, whose saddle is like this one", "imaginary_mode_cm-1": "1450i", "enthalpy_over_the_free_reactants_at_298_K_kJ_mol": {"ωB97M-V": 214.7, "PW6B95-D3(BJ)": 205.9, "PBE0-D3(BJ)": 205.0, "r²SCAN-D4": 201.0, "range": "13.7 kJ/mol, 7% of their mean size", "signs": "agree"}, "of_which_zero_point_kJ_mol": -3.7, "entropy_at_298_K_J_mol_K": -176.8, "parting": ["H–Si 1.94 Å, order 0.19"], "forming": ["Mo–Si 2.73 Å, order 0.65", "H–O 1.25 Å, order 0.41"], "other_bonds_between_the_two": ["Mo–H 1.85 Å, order 0.26"], "charge_on_the_first_reactants_atoms_e": -0.14, "structure_Å": "Mo 0.00 0.00 0.00; F -1.27 1.30 -0.29; F 1.01 -1.52 0.20; F 1.29 0.90 -0.96; F -0.51 -0.72 -1.72; O -0.19 0.15 1.73; Si -0.80 -3.78 -1.68; H 0.64 -3.44 -1.69; H -1.45 -3.38 -2.95; H -0.97 -5.24 -1.47; O -1.56 -3.04 -0.41; Si -2.16 -1.66 0.11; H -1.09 -0.63 1.36; O -2.86 -1.88 1.56; Si -4.33 -1.49 2.22; H -5.41 -2.15 1.45; H -4.32 -1.98 3.62; H -4.51 -0.02 2.20; O -3.21 -0.93 -0.85; Si -3.44 -0.35 -2.39; H -2.96 -1.34 -3.38; H -2.75 0.95 -2.56; H -4.90 -0.17 -2.54"}], "lowest_complexes_found": [{"what": "the reactants' complex", "enthalpy_over_the_free_reactants_at_298_K_kJ_mol": {"ωB97M-V": -59.5, "PW6B95-D3(BJ)": -59.7, "PBE0-D3(BJ)": -50.9, "r²SCAN-D4": -54.4, "range": "8.8 kJ/mol, 16% of their mean size", "signs": "agree"}, "entropy_at_298_K_J_mol_K": -176.7, "parting": ["H–Si 1.46 Å, order 0.99"], "forming": ["Mo–Si 3.52 Å, order 0.00", "H–O 4.78 Å, order 0.00"], "other_bonds_between_the_two": ["Mo–O 2.40 Å, order 0.22"], "charge_on_the_first_reactants_atoms_e": -0.03}]}], "rates": {"°C": [100, 200, 300, 400], "log10_rate_constant_cm3_per_molecule_and_s": {"ωB97M-V": [-45.0, -38.8, -34.6, -31.6], "PW6B95-D3(BJ)": [-43.7, -37.8, -33.8, -31.0], "PBE0-D3(BJ)": [-43.6, -37.7, -33.7, -30.9], "r²SCAN-D4": [-43.1, -37.3, -33.4, -30.6], "range": [1.9, 1.5, 1.2, 1.0]}, "ωB97M-V_log10_chance_per_collision": [-35.3, -29.2, -25.1, -22.1], "ωB97M-V_limited_at_300_°C_by": "a saddle", "ωB97M-V_tunnelling_factor_at_the_highest_saddle": [6.0, 2.6, 1.9, 1.5]}, "doubts": ["Some of these results are doubtful; see the notes after them."], "notes_on_the_results": {"doubts": ["In ωB97X-D3(BJ) Mo(Si(OSiH3)3)(OH)F4 has a singlet form at least 142 kJ/mol lower, in which a new F–Si bond has formed, so it may not last."]}, "run_times": ["search over shapes, conformers and spins, with the learned potential OrbMol-v2, 3 runs (6 to 23 atoms): 22 to 124 s each on 4 vCPUs (AMD EPYC, Intel Xeon).", "ωB97X-D3(BJ) relaxations and vibrations, and single points in four functionals, in PySCF, 2 runs (6 to 17 atoms): 175 to 1,118 s each on 8 vCPUs (AMD EPYC).", "ωB97X-D3(BJ) relaxations and vibrations, and single points in four functionals, in PySCF, 2 runs (23 atoms): 2,732 to 4,118 s each on 32 vCPUs (AMD EPYC).", "search for a reaction's path, with the learned potential OrbMol-v2, 2 runs (23 atoms): 1,004 to 1,806 s each on 16 vCPUs (AMD EPYC).", "ωB97X-D3(BJ) saddle search and vibrations, and single points in four functionals, in PySCF (23 atoms): 2,165 s on 32 vCPUs (AMD EPYC).", "ωB97X-D3(BJ) relaxation of a complex, its vibrations, and single points in four functionals, in PySCF (23 atoms): 3,284 s on 32 vCPUs (AMD EPYC).", "search for forms with the ligands in other places, with the learned potential OrbMol-v2 (23 atoms): 116 s on 4 vCPUs (AMD EPYC)."]}